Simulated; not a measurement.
{"series": "Ni clusters on bare GaAs(110)", "what_changes": "the number of atoms", "about": "These values are gathered from the members' own records, and the series may have further members that aren't given here. A pair of members is compared in the methods that have both. The methods disagree on it if two put it in opposite orders, each by more than any stated margin, and it's otherwise too close to tell if one is within that margin. Signs are counted likewise. A percentage is null where the mean size is within the margin. Agreement between methods doesn't show that they're right.", "quantities": [{"quantity": "energy per atom over the bulk metal, in eV", "methods_and_checks": ["Slab DFT in our DFT code, on the lowest flat and heaped clusters that a search with learned potentials and DFT found. Each semilocal method relaxed those, and any hybrid's or VASP's values are single points. A positive binding is a gain. One that breaks or much stretches a bond of the slab counts as reacted, and is used only where no other was found, or where most clusters react. A cluster is heaped if an atom sits on top of others, or stands over 1.2 Å above one and clearly further from the slab, so an upright one counts. Any other is called flat, and can be tilted, puckered or even three-dimensional. Either may be a saddle. This method missed our own marks against measurements. In r²SCAN+rVV10, dimers' binding on metals had a median error of 47% (0.09 eV; always guessing the measured median gives 34%), too strong in 6 of 14, with the right sign in 10 of 11 changes over 0.1 eV. Lone atoms' binding, nearly all on metals, had a median error of 26% (0.53 eV; always guessing the measured median gives 15%), too strong in 21 of 26, with the right sign in 48 of 62 changes over 0.1 eV. Whether the flat cluster of six is the lower gave the observed wetting in 50 of 59 pairs, and wrongly said 'wets' in 9 and 'does not wet' in 0, while guessing that metals alone are wetted gets 50. No nitride, silica or passivated face was among these. The search can miss a form's lowest cluster, and the slab, its mesh or a sheet's cell can be too small. A search of twice the effort from another seed, on 25 random pairs whose surface mostly stays intact, ended over 0.1 eV lower for 8 of 129 structures and as much higher for 1 (by at most 1.2 eV, or 11% of that one's binding against free atoms). It found 6 forms that the first hadn't, and missed 3. With a denser mesh (and a metal one layer thicker) or a wider sheet, the binding per atom of 12 clusters of four against free atoms moved by at most 0.09 eV (2%). Heaped less flat moved by at most 0.11 eV (10% of its mean size), but for one case whose new search missed the lowest heap, by 2.0 eV."], "members": [{"member": "2 atoms", "note": "The surface reacts, and a lower structure may well have been missed.", "r²SCAN+rVV10": 1.12, "PBEsol": 0.83, "rev-vdW-DF2": 0.95}, {"member": "3 atoms", "note": "The surface reacts, and a lower structure may well have been missed.", "r²SCAN+rVV10": 0.9, "PBEsol": 0.65, "rev-vdW-DF2": 0.66}], "agreement": {"margin": 0.04, "all methods": {"on_each_member's_sign": {"agree": 2, "disagree": 0}, "on_each_pair's_order": {"agree": 1, "disagree": 0}}, "PBEsol against r²SCAN+rVV10": {"on_each_member's_sign": {"agree": 2, "disagree": 0}, "on_each_pair's_order": {"agree": 1, "disagree": 0}, "mean_difference": -0.27, "mean_absolute_difference_as_percent_of_the_mean_size": 26.7, "mean_absolute_difference_in_changes_between_members_as_percent_of_their_mean_size": 18.2}, "rev-vdW-DF2 against r²SCAN+rVV10": {"on_each_member's_sign": {"agree": 2, "disagree": 0}, "on_each_pair's_order": {"agree": 1, "disagree": 0}, "mean_difference": -0.205, "mean_absolute_difference_as_percent_of_the_mean_size": 20.3, "mean_absolute_difference_in_changes_between_members_as_percent_of_their_mean_size": 31.8}}}]}